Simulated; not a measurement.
{"material": "Fm-3m Pd(100) on R3c Ag₃AsS₃(11-20)", "family": "metals on semiconductors and insulators", "design": {"substrate": "Ag3AsS3", "film": "Pd", "fit": 1}, "method": "One abrupt interface between two stoichiometric slabs in vacuum, at 0 K, with the film strained to the substrate. Indices are on the axes of each space group's standard setting. Each crystal was relaxed beforehand in r²SCAN+rVV10 in VASP. The learned potential PET-MAD ranked its faces and endings, and with D3 chose the arrangement, and but for magnetic metals and some other magnets set the film's thinning and inner displacements and each slab's far face, which DFT holds as they are. r²SCAN+rVV10 in our DFT code (PAW, 480 eV, dipole correction) relaxed up to 6 Å on each side of the interface, and the same atoms of each slab alone, for up to three pairs of endings. The values are those of the pair with the highest work of separation less the cost of its two cuts, which is the potential's less what the bare slabs gain in DFT. Band edges are those of the unstrained bulk crystals in HSE06, plus any spin–orbit shift from r²SCAN in VASP, lined up by the atoms' potentials in each slab's middle, and followed to the interface along any field there.", "check_against_measurements": {"summary": "The barriers were compared with published measurements on 249 pairs, whatever face was measured and with a pair's two barriers related by its measured gap, and were 0.45 eV off for electrons and 0.53 for holes (root mean square), with the largest misses on wide gaps. Their differences between two substrates under one metal beat predicting none, though for electrons only narrowly without the gaps of over 5 eV, but those between two metals on one substrate didn't: they were 0.44 eV off against 0.38, though 70% of those measured at 0.2 eV or more had the right sign. The works were compared with those of 62 pairs, mostly from liquid drops on ceramics or glass and then raised by 28% (the median by which the solid metals' calculated surface energies exceed their liquids' measured surface tensions), and were 0.76 J/m² too high on average, most of all on nitrides, SiC and diamond, and their differences were worse than predicting none (1.04 against 0.54 J/m²). The dipole is unchecked. Where two metals' barriers were calculated to differ by 0.65 eV or more, the measured difference was typically a third of that, so a ranking of metals is the calculation's, and may not hold in real contacts. The 25 electron barriers that were calculated at 0.6 eV or less, with 1.5 eV or more for holes, were 0.5 eV too low on average. About a fifth of the library was added after this comparison: most of its magnets, ordered alloys and semimetals, every crystal of over 24 atoms, and those with Pr, Nd or a noble gas. Eleven electron barriers with those metals, seven of them Cr's, were then 0.77 eV off, or 0.43 without Cr on BN, which was 2.2 eV too low. Three more were stopped unfinished.", "properties": {"electron barrier": {"bar": "missed, with an error in a change of substrate of 0.63 eV, against a bar of 0.40 and 1.31 for predicting no change", "least_change_taken_as_resolved": "0.65 eV"}, "hole barrier": {"bar": "missed, with an error in a change of substrate of 0.80 eV, against a bar of 0.40 and 1.71 for predicting no change", "least_change_taken_as_resolved": "0.8 eV"}}, "failed": {"a barrier's change between two metals on one substrate": "an error of 0.44 eV, against a bar of 0.40 and 0.38 for predicting no change", "work of separation": "an error in a change of 1.04 J/m², against a bar of 0.45 and 0.54 for predicting no change"}}, "known_limit": "Against measurements of liquid metals on crystals with a gap, this method's works of separation did worse than predicting no change. They are those of ideal, clean faces, and can be many times the measured ones, above all on diamond, SiC and nitrides.", "warnings": ["Nothing tests how far the two crystals would react in time, or whether this interface could be grown. Other faces, endings or oxygen contents can give very different values."], "caution": "Some of these results are doubtful; see the notes after them.", "substrate": {"formula": "Ag3AsS3", "space_group": "R3c", "lattice_lengths_A": [10.714, 10.714, 8.835], "face": "(11-20)", "cells_in_the_ending": 1, "outer_planes_before_relaxing": "Ag, AgS₂ at 0.7 Å, Ag at 1.4 Å, As₂S₂ at 2.5 Å", "on_the_relaxed_bare_face": "each element's outermost atom lies at a depth of 0.0 Å for S, 0.6 Å for Ag and 1.8 Å for As", "hse06_gap_eV": 1.78, "r2scan_rvv10_gap_without_spin_orbit_coupling_eV": 1.21, "spin_orbit_coupling_included": true, "bare_ionisation_energy_eV": 5.5, "bare_electron_affinity_eV": 3.72}, "film": {"formula": "Pd", "space_group": "Fm-3m", "lattice_lengths_A": [3.897, 3.897, 3.897], "face": "(100)", "cells_in_the_ending": 1, "outer_planes_before_relaxing": "Pd, Pd at 1.9 Å", "note": "The lattice lengths are the unstrained crystal's, and the bare levels the strained film's.", "bare_work_function_eV": 5.2}, "fit": "15 cells of Pd(100) on 2 of Ag₃AsS₃(11-20), with [01-2] along [1-102], in 109.3 Å² and 230 atoms; the film is strained by +0.4% and −4.4% in the plane and +3.1% along its normal", "values": {"electron_barrier_eV": 1.43, "hole_barrier_eV": 0.35, "work_of_separation_J_per_m2": 2.17, "shortest_distance_across_A": 2.25, "interface_dipole_eV": 0.05}, "standard_errors": {"electron_barrier_eV": 0.2, "hole_barrier_eV": 0.2, "interface_dipole_eV": 0.2}, "definitions": {"electron_barrier_eV": "The substrate's conduction edge less the Fermi level.", "hole_barrier_eV": "The Fermi level less the substrate's valence edge.", "work_of_separation_J_per_m2": "The energy to part the interface into two relaxed slabs, with the film still strained.", "shortest_distance_across_A": "The shortest distance between an atom of the substrate and one of the film.", "interface_dipole_eV": "How far joining raises the film's levels against the substrate's, from where a common vacuum level puts them.", "standard_errors": "Rough allowances for tied endings, a field in a slab, charge in r²SCAN's bands or a semimetal's gap on the k-mesh. They aren't statistical, and leave out the method's own error."}, "search": ["the learned potential PET-MAD, with D3's dispersion, relaxed 32 placings, and has a work of separation of 2.19 J/m² for this one", "Ag₃AsS₃ ends, before relaxing and in one cell of its face, in Ag, AgS₂ at 0.7 Å, Ag at 1.4 Å, As₂S₂ at 2.5 Å"], "other_endings": [], "bonding": "shortest distance across 2.25 Å (Pd–S, the film's atom first); contacts within 1.17 times their covalent radii and 0.7 Å of both atoms' shortest: Pd–S 12.8 per nm² at 2.25–2.43 Å, Pd–As 1.8 per nm² at 2.41–2.42 Å, Pd–Ag 20.1 per nm² at 2.70–2.91 Å", "structure": {"cell_A": [[-3.053, 7.977, 0.0], [-10.649, -7.977, 0.0], [0.0, 0.0, 50.4]], "symbols": "Ag Ag S S Ag S As As S Ag S S Ag Ag Ag Ag S S Ag S As As S Ag S S Ag Ag Ag Ag S S Ag S As As S Ag S S Ag Ag Ag Ag S S Ag S As As S Ag S S Ag Ag Ag Ag S S Ag S As As S Ag S S Ag Ag Ag Ag S S Ag S As As S Ag S S Ag Ag Ag Ag S S Ag S As As S Ag S S Ag Ag Ag Ag S S Ag S As As S Ag S S Ag Ag Ag Ag S S Ag S As As S Ag S S Ag Ag Ag Ag S S Ag S As As S Ag S S Ag Ag Pd Pd Pd Pd Pd Pd Pd Pd Pd Pd Pd Pd Pd Pd Pd Pd Pd Pd Pd Pd Pd Pd Pd Pd Pd Pd Pd Pd Pd Pd Pd Pd Pd Pd Pd Pd Pd Pd Pd Pd Pd Pd Pd Pd Pd Pd Pd Pd Pd Pd Pd Pd Pd Pd Pd Pd Pd Pd Pd Pd Pd Pd Pd Pd Pd Pd Pd Pd Pd Pd Pd Pd Pd Pd Pd Pd Pd Pd Pd Pd Pd Pd Pd Pd Pd Pd Pd Pd Pd Pd", "substrate_atoms": 140, "positions_from_the_learned_potential_A": [[-11.7, -5.18, 7.19], [-4.5, -2.43, 7.38], [-1.04, 0.23, 7.09], [-5.83, 4.06, 6.61], [-3.12, -0.14, 8.33], [-3.26, 2.91, 8.53], [-6.56, 0.8, 8.8], [-4.66, 4.74, 8.43], [-5.25, -1.05, 9.16], [-8.23, 3.8, 9.92], [-1.17, 0.38, 10.51], [-5.83, 4.21, 10.37], [-3.73, 1.81, 10.69], [-3.44, -1.59, 11.29], [-3.32, 6.38, 11.7], [-6.98, 1.6, 12.31], [-2.38, 4.24, 12.36], [-4.48, 0.35, 12.49], [-4.67, 3.76, 13.08], [-1.69, -0.98, 14.02], [-4.9, -3.1, 14.15], [-3.0, 0.89, 14.15], [-6.64, 3.01, 14.28], [-6.57, -0.22, 15.21], [-2.58, 4.34, 15.81], [-4.28, 0.26, 15.93], [-5.08, 5.59, 15.99], [-5.22, 2.39, 16.6], [-1.79, 2.39, 17.05], [-5.45, -2.39, 17.67], [-0.86, 0.26, 17.72], [-6.01, 4.34, 17.85], [-3.14, -0.22, 18.44], [-3.22, 3.01, 19.38], [-6.43, 0.89, 19.51], [-4.53, 4.87, 19.51], [-5.12, -0.98, 19.63], [-8.09, 3.76, 20.57], [-1.06, 0.35, 21.16], [-5.81, 4.24, 21.29], [-3.55, 1.6, 21.35], [-3.69, -1.59, 21.96], [-3.32, 6.38, 22.41], [-6.98, 1.6, 23.02], [-2.38, 4.24, 23.08], [-4.48, 0.35, 23.2], [-4.67, 3.76, 23.8], [-1.69, -0.98, 24.74], [-4.9, -3.1, 24.86], [-3.0, 0.89, 24.86], [-6.64, 3.01, 24.99], [-6.57, -0.22, 25.93], [-2.58, 4.34, 26.52], [-4.28, 0.26, 26.65], [-5.08, 5.59, 26.7], [-5.53, 2.22, 27.49], [-1.62, 2.27, 27.51], [-6.42, -1.78, 28.29], [-0.97, 0.15, 28.52], [-6.06, 4.37, 28.58], [-3.31, -0.6, 28.95], [-3.13, 2.91, 29.79], [-5.34, 0.48, 31.78], [-4.46, 4.7, 30.08], [-4.97, -1.51, 30.58], [-5.37, -3.92, 31.68], [-2.97, 6.82, 32.43], [-5.56, 3.88, 32.47], [-2.7, 1.45, 31.74], [-2.66, -1.31, 31.67], [-7.91, 2.79, 7.19], [-11.35, -2.43, 7.38], [-7.89, 0.23, 7.09], [-9.63, -3.91, 6.61], [-9.97, -0.14, 8.33], [-7.06, -5.06, 8.53], [-10.35, -7.17, 8.8], [-8.46, -3.24, 8.43], [-12.1, -1.05, 9.16], [-12.03, -4.18, 9.92], [-8.02, 0.38, 10.51], [-9.63, -3.77, 10.37], [-10.58, 1.81, 10.69], [-10.29, -1.59, 11.29], [-7.11, -1.59, 11.7], [-10.77, -6.38, 12.31], [-6.18, -3.73, 12.36], [-11.33, 0.35, 12.49], [-8.47, -4.21, 13.08], [-8.54, -0.98, 14.02], [-11.75, -3.1, 14.15], [-9.85, 0.89, 14.15], [-10.44, -4.97, 14.28], [-13.42, -0.22, 15.21], [-6.38, -3.64, 15.81], [-11.13, 0.26, 15.93], [-8.87, -2.39, 15.99], [-9.01, -5.58, 16.6], [-8.64, 2.39, 17.05], [-12.3, -2.39, 17.67], [-7.71, 0.26, 17.72], [-9.81, -3.64, 17.85], [-9.99, -0.22, 18.44], [-7.01, -4.97, 19.38], [-10.23, -7.09, 19.51], [-8.33, -3.1, 19.51], [-11.97, -0.98, 19.63], [-11.89, -4.21, 20.57], [-7.91, 0.35, 21.16], [-9.61, -3.73, 21.29], [-10.4, 1.6, 21.35], [-10.54, -1.59, 21.96], [-7.11, -1.59, 22.41], [-10.77, -6.38, 23.02], [-6.18, -3.73, 23.08], [-11.33, 0.35, 23.2], [-8.47, -4.21, 23.8], [-8.54, -0.98, 24.74], [-11.75, -3.1, 24.86], [-9.85, 0.89, 24.86], [-10.44, -4.97, 24.99], [-13.42, -0.22, 25.93], [-6.38, -3.64, 26.52], [-11.13, 0.26, 26.65], [-8.87, -2.39, 26.7], [-9.09, -5.64, 27.33], [-8.4, 2.46, 27.78], [-12.49, -2.82, 28.73], [-7.22, 0.55, 28.9], [-9.83, -3.68, 28.56], [-9.51, -0.07, 28.66], [-6.85, -5.04, 30.0], [-10.39, -7.41, 30.38], [-8.21, -3.27, 30.13], [-11.73, -0.72, 29.67], [-12.04, -4.07, 31.28], [-8.07, -1.27, 32.56], [-9.67, -4.14, 31.9], [-10.82, 1.41, 31.72], [-10.7, -1.4, 31.71], [-10.84, -1.31, 43.79], [-9.42, -2.64, 41.8], [-10.84, -1.31, 39.8], [-9.42, -2.64, 37.81], [-10.83, -1.32, 35.81], [-9.46, -2.68, 33.76], [-2.93, 6.67, 43.79], [-12.16, -2.64, 41.8], [-2.93, 6.67, 39.8], [-12.16, -2.63, 37.81], [-2.94, 6.68, 35.8], [-12.21, -2.65, 33.75], [-10.63, -6.63, 43.79], [-12.26, 0.02, 41.8], [-10.63, -6.63, 39.8], [-12.25, 0.03, 37.8], [-10.61, -6.61, 35.82], [-12.19, 0.02, 33.77], [-10.74, -3.97, 43.79], [-9.32, -5.3, 41.8], [-10.74, -3.97, 39.8], [-9.32, -5.3, 37.82], [-10.75, -3.95, 35.81], [-9.32, -5.38, 33.78], [-5.57, 4.01, 43.79], [-4.15, 2.68, 41.8], [-5.57, 4.01, 39.8], [-4.15, 2.69, 37.81], [-5.58, 4.01, 35.82], [-4.13, 2.66, 33.8], [-2.62, -1.31, 43.79], [-4.25, 5.34, 41.8], [-2.62, -1.31, 39.8], [-4.25, 5.34, 37.81], [-2.62, -1.3, 35.81], [-4.27, 5.34, 33.78], [-2.73, 1.35, 43.79], [-1.3, 0.02, 41.8], [-2.72, 1.35, 39.8], [-1.29, 0.02, 37.8], [-2.72, 1.35, 35.78], [-1.29, 0.09, 33.75], [-2.83, 4.01, 43.79], [-1.41, 2.68, 41.8], [-2.83, 4.01, 39.8], [-1.41, 2.68, 37.81], [-2.83, 4.01, 35.83], [-1.38, 2.72, 33.84], [-8.21, 1.35, 43.79], [-6.78, 0.02, 41.8], [-8.2, 1.35, 39.8], [-6.77, 0.03, 37.81], [-8.18, 1.37, 35.82], [-6.68, 0.08, 33.73], [-8.31, 4.01, 43.79], [-6.89, 2.68, 41.8], [-8.31, 4.01, 39.8], [-6.88, 2.68, 37.81], [-5.28, -3.95, 35.82], [-6.98, 2.64, 33.76], [-5.36, -1.31, 43.79], [-3.94, -2.64, 41.8], [-5.36, -1.31, 39.8], [-3.94, -2.64, 37.81], [-5.33, -1.3, 35.8], [-3.98, -2.66, 33.76], [-5.47, 1.35, 43.79], [-4.04, 0.02, 41.8], [-5.46, 1.35, 39.8], [-4.03, 0.03, 37.8], [-5.46, 1.35, 35.81], [-4.01, 0.0, 33.74], [-10.95, 1.35, 43.79], [-9.52, 0.02, 41.8], [-10.94, 1.35, 39.8], [-9.51, 0.02, 37.8], [-10.93, 1.33, 35.78], [-9.45, 0.08, 33.78], [-8.0, -3.97, 43.79], [-9.63, 2.68, 41.8], [-7.99, -3.97, 39.8], [-9.63, 2.68, 37.81], [-8.02, -3.98, 35.84], [-9.65, 2.73, 33.84], [-8.1, -1.31, 43.79], [-6.68, -2.64, 41.8], [-8.1, -1.31, 39.8], [-6.68, -2.63, 37.81], [-8.09, -1.31, 35.81], [-6.68, -2.63, 33.81]], "relaxed_positions_A": [[-11.7, -5.18, 7.19], [-4.5, -2.43, 7.38], [-1.04, 0.23, 7.09], [-5.83, 4.06, 6.61], [-3.12, -0.14, 8.33], [-3.26, 2.91, 8.53], [-6.56, 0.8, 8.8], [-4.66, 4.74, 8.43], [-5.25, -1.05, 9.16], [-8.23, 3.8, 9.92], [-1.17, 0.38, 10.51], [-5.83, 4.21, 10.37], [-3.73, 1.81, 10.69], [-3.44, -1.59, 11.29], [-3.32, 6.38, 11.7], [-6.98, 1.6, 12.31], [-2.38, 4.24, 12.36], [-4.48, 0.35, 12.49], [-4.67, 3.76, 13.08], [-1.69, -0.98, 14.02], [-4.9, -3.1, 14.15], [-3.0, 0.89, 14.15], [-6.64, 3.01, 14.28], [-6.57, -0.22, 15.21], [-2.58, 4.34, 15.81], [-4.28, 0.26, 15.93], [-5.08, 5.59, 15.99], [-5.22, 2.39, 16.6], [-1.79, 2.39, 17.05], [-5.45, -2.39, 17.67], [-0.86, 0.26, 17.72], [-6.01, 4.34, 17.85], [-3.14, -0.22, 18.44], [-3.22, 3.01, 19.38], [-6.43, 0.89, 19.51], [-4.53, 4.87, 19.51], [-5.12, -0.98, 19.63], [-8.09, 3.76, 20.57], [-1.06, 0.35, 21.16], [-5.81, 4.24, 21.29], [-3.55, 1.6, 21.35], [-3.69, -1.59, 21.96], [-3.32, 6.38, 22.41], [-6.98, 1.6, 23.02], [-2.38, 4.24, 23.08], [-4.48, 0.35, 23.2], [-4.67, 3.76, 23.8], [-1.69, -0.98, 24.74], [-4.9, -3.1, 24.86], [-3.0, 0.89, 24.86], [-6.64, 3.01, 24.99], [-6.57, -0.22, 25.93], [-2.58, 4.34, 26.52], [-4.28, 0.26, 26.65], [-5.08, 5.59, 26.7], [-5.55, 2.24, 27.43], [-1.63, 2.25, 27.48], [-6.43, -1.79, 28.28], [-0.99, 0.13, 28.49], [-6.09, 4.36, 28.58], [-3.34, -0.62, 28.91], [-3.14, 2.97, 29.77], [-5.32, 0.48, 31.8], [-4.53, 4.7, 30.11], [-4.96, -1.5, 30.61], [-5.39, -3.95, 31.7], [-2.96, 6.87, 32.45], [-5.57, 3.91, 32.51], [-2.7, 1.51, 31.75], [-2.64, -1.24, 31.65], [-7.91, 2.79, 7.19], [-11.35, -2.43, 7.38], [-7.89, 0.23, 7.09], [-9.63, -3.91, 6.61], [-9.97, -0.14, 8.33], [-7.06, -5.06, 8.53], [-10.35, -7.17, 8.8], [-8.46, -3.24, 8.43], [-12.1, -1.05, 9.16], [-12.03, -4.18, 9.92], [-8.02, 0.38, 10.51], [-9.63, -3.77, 10.37], [-10.58, 1.81, 10.69], [-10.29, -1.59, 11.29], [-7.11, -1.59, 11.7], [-10.77, -6.38, 12.31], [-6.18, -3.73, 12.36], [-11.33, 0.35, 12.49], [-8.47, -4.21, 13.08], [-8.54, -0.98, 14.02], [-11.75, -3.1, 14.15], [-9.85, 0.89, 14.15], [-10.44, -4.97, 14.28], [-13.42, -0.22, 15.21], [-6.38, -3.64, 15.81], [-11.13, 0.26, 15.93], [-8.87, -2.39, 15.99], [-9.01, -5.58, 16.6], [-8.64, 2.39, 17.05], [-12.3, -2.39, 17.67], [-7.71, 0.26, 17.72], [-9.81, -3.64, 17.85], [-9.99, -0.22, 18.44], [-7.01, -4.97, 19.38], [-10.23, -7.09, 19.51], [-8.33, -3.1, 19.51], [-11.97, -0.98, 19.63], [-11.89, -4.21, 20.57], [-7.91, 0.35, 21.16], [-9.61, -3.73, 21.29], [-10.4, 1.6, 21.35], [-10.54, -1.59, 21.96], [-7.11, -1.59, 22.41], [-10.77, -6.38, 23.02], [-6.18, -3.73, 23.08], [-11.33, 0.35, 23.2], [-8.47, -4.21, 23.8], [-8.54, -0.98, 24.74], [-11.75, -3.1, 24.86], [-9.85, 0.89, 24.86], [-10.44, -4.97, 24.99], [-13.42, -0.22, 25.93], [-6.38, -3.64, 26.52], [-11.13, 0.26, 26.65], [-8.87, -2.39, 26.7], [-9.11, -5.63, 27.3], [-8.43, 2.41, 27.74], [-12.43, -2.86, 28.72], [-7.2, 0.54, 28.86], [-9.83, -3.68, 28.55], [-9.51, -0.1, 28.7], [-6.85, -5.03, 29.98], [-10.37, -7.36, 30.31], [-8.21, -3.26, 30.11], [-11.74, -0.73, 29.65], [-12.05, -4.03, 31.3], [-8.05, -1.25, 32.57], [-9.66, -4.15, 31.89], [-10.81, 1.44, 31.74], [-10.72, -1.39, 31.72], [-10.84, -1.3, 43.85], [-9.42, -2.63, 41.86], [-10.83, -1.3, 39.86], [-9.42, -2.63, 37.86], [-10.83, -1.31, 35.84], [-9.48, -2.66, 33.76], [-2.93, 6.68, 43.85], [-12.16, -2.63, 41.86], [-2.93, 6.68, 39.86], [-12.15, -2.62, 37.85], [-2.95, 6.69, 35.83], [-12.22, -2.62, 33.75], [-10.63, -6.62, 43.85], [-12.26, 0.03, 41.86], [-10.63, -6.61, 39.86], [-12.26, 0.04, 37.85], [-10.61, -6.59, 35.84], [-12.17, 0.05, 33.79], [-10.73, -3.96, 43.85], [-9.31, -5.29, 41.86], [-10.73, -3.95, 39.86], [-9.31, -5.29, 37.86], [-10.74, -3.93, 35.83], [-9.32, -5.35, 33.79], [-5.57, 4.02, 43.85], [-4.14, 2.69, 41.86], [-5.56, 4.02, 39.86], [-4.14, 2.7, 37.86], [-5.58, 4.03, 35.85], [-4.13, 2.68, 33.83], [-2.62, -1.3, 43.85], [-4.25, 5.35, 41.86], [-2.61, -1.3, 39.86], [-4.25, 5.36, 37.86], [-2.63, -1.28, 35.83], [-4.27, 5.37, 33.79], [-2.72, 1.36, 43.85], [-1.3, 0.03, 41.86], [-2.72, 1.36, 39.86], [-1.3, 0.04, 37.85], [-2.71, 1.36, 35.81], [-1.29, 0.13, 33.78], [-2.83, 4.02, 43.85], [-1.4, 2.69, 41.86], [-2.82, 4.02, 39.86], [-1.4, 2.7, 37.86], [-2.82, 4.03, 35.86], [-1.39, 2.75, 33.85], [-8.2, 1.36, 43.85], [-6.78, 0.03, 41.86], [-8.2, 1.36, 39.86], [-6.77, 0.03, 37.85], [-8.18, 1.38, 35.86], [-6.66, 0.06, 33.77], [-8.31, 4.02, 43.85], [-6.88, 2.69, 41.86], [-8.3, 4.02, 39.86], [-6.87, 2.69, 37.86], [-5.27, -3.94, 35.85], [-6.99, 2.64, 33.78], [-5.36, -1.3, 43.85], [-3.93, -2.63, 41.86], [-5.35, -1.3, 39.86], [-3.93, -2.62, 37.86], [-5.32, -1.3, 35.81], [-3.99, -2.65, 33.74], [-5.46, 1.36, 43.85], [-4.04, 0.03, 41.86], [-5.46, 1.36, 39.86], [-4.03, 0.04, 37.85], [-5.46, 1.35, 35.83], [-3.98, 0.01, 33.75], [-10.94, 1.36, 43.85], [-9.52, 0.03, 41.86], [-10.94, 1.36, 39.86], [-9.52, 0.03, 37.85], [-10.94, 1.34, 35.82], [-9.44, 0.09, 33.82], [-7.99, -3.96, 43.85], [-9.62, 2.69, 41.86], [-7.99, -3.95, 39.86], [-9.62, 2.69, 37.86], [-8.02, -3.97, 35.86], [-9.65, 2.72, 33.86], [-8.1, -1.3, 43.85], [-6.68, -2.63, 41.86], [-8.09, -1.3, 39.86], [-6.67, -2.62, 37.85], [-8.09, -1.3, 35.85], [-6.7, -2.64, 33.84]], "largest_force_eV_per_A": 0.021}, "notes_on_the_results": {"warnings": ["The Fermi level has reached r²SCAN's own valence band, whose carriers hold it back, so the barriers are less sure. The edges are read just behind the relaxed atoms.", "The joined cell has rearranged, moving an atom of As in Ag₃AsS₃ by 2.0 Å, and another search could end elsewhere.", "The crystals have begun to react or mix, and the values include that. These atoms have lost at least half of their shortest bonds to their own crystal, and are bonded to the other: 1 As of Ag₃AsS₃ (from S to Pd), 1 Ag of Ag₃AsS₃ (from S to Pd) and 1 S of Ag₃AsS₃ (from As to Pd)."]}, "run_times": ["structure search with the learned potential PET-MAD and D3 (230 atoms): 525 s on 16 vCPUs (Intel Xeon).", "r²SCAN+rVV10 potentials and edges of a bulk crystal in our DFT code (14 atoms): 33 s on 16 vCPUs (AMD EPYC).", "HSE06 band edges of a bulk crystal in our DFT code (14 atoms): 117 s on 16 vCPUs (AMD EPYC).", "r²SCAN+rVV10 relaxation of a slab in our DFT code, 3 runs (90 to 230 atoms): 123 to 1,993 s each on 16 vCPUs (Intel Xeon).", "r²SCAN+rVV10 single point of a slab in our DFT code (230 atoms): 704 s on 60 vCPUs (Intel Xeon).", "r²SCAN+rVV10 single point of a slab in our DFT code, 2 runs (90 to 140 atoms): 278 to 508 s each on 16 vCPUs (Intel Xeon)."]}